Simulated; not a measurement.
{"series": "Adsorption of oxidants on bare monoclinic HfO₂(001)", "what_changes": "the oxidant", "about": "These values are gathered from the members' own records, and the series may have further members that aren't given here. A pair of members is compared in the methods that have both. The methods disagree on it if two put it in opposite orders, each by more than any stated margin, and it's otherwise too close to tell if one is within that margin. Signs are counted likewise. A percentage is null where the mean size is within the margin. Agreement between methods doesn't show that they're right.", "quantities": [{"quantity": "adsorption energy, in eV", "methods_and_checks": ["Plane-wave PAW DFT, with one adsorbate in a periodic slab's cell. A learned potential proposed the poses, r²SCAN+rVV10 relaxed the best, and the other functionals took its lowest structure, which they relaxed again on metals and left as it was elsewhere, so another form may be lower in them. Each value is for the lowest structure found in which the adsorbate stays whole, counted from the clean slab and the free adsorbate, and is negative for binding. A member that reacted in every start, or in effect in its lowest structure, is missing. Reactions weren't searched for and no barrier was calculated, so a member with no remark on a lower product may be only metastable too. Members can also differ in their cell, as each one's coverage shows, and unlike surfaces in their slab's thickness and in how fully they're ended."], "members": [{"member": "H2O", "note": "0.9 per nm²; O bonded to the surface's Hf at 2.30 Å, hydrogen-bonded; counted from a metastable form of the clean slab; the search also met a lower product of a reaction, at -2.58 eV in r²SCAN+rVV10", "r²SCAN+rVV10": -1.64, "rev-vdW-DF2": -1.41, "RPBE-D3": -1.13, "HSE06-D3": -1.51, "ωB97M-V": -1.61}, {"member": "H2O2", "note": "0.9 per nm²; O bonded to the surface's Hf at 2.19 Å, hydrogen-bonded, with 1 Hf–O bond of the slab opened; counted from a metastable form of the clean slab; the search also met a lower product of a reaction, at -3.33 eV in r²SCAN+rVV10", "r²SCAN+rVV10": -1.8, "rev-vdW-DF2": -1.52, "RPBE-D3": -1.25, "HSE06-D3": -1.77, "ωB97M-V": -1.69}, {"member": "O2", "note": "0.9 per nm²; O bonded to the surface's Hf at 2.15 Å; counted from a metastable form of the clean slab; its class is unchecked against measurements", "r²SCAN+rVV10": -0.32, "rev-vdW-DF2": -0.3, "RPBE-D3": 0.24, "HSE06-D3": -0.19, "ωB97M-V": -0.41}, {"member": "O3", "note": "0.9 per nm²; O bonded to the surface's Hf at 2.09 Å, with 1 Hf–O bond of the slab opened; counted from a metastable form of the clean slab; the search also met a lower product of a reaction, at -1.97 eV in r²SCAN+rVV10", "r²SCAN+rVV10": -1.88, "rev-vdW-DF2": -1.46, "RPBE-D3": -0.94, "HSE06-D3": -1.8, "ωB97M-V": -1.94}, {"member": "N2O", "note": "0.9 per nm²; O bonded to the surface's Hf at 2.19 Å; counted from a metastable form of the clean slab", "r²SCAN+rVV10": -0.76, "rev-vdW-DF2": -0.47, "RPBE-D3": 0.06, "HSE06-D3": -0.71, "ωB97M-V": -0.85}, {"member": "CO2", "note": "0.9 per nm²; O bonded to the surface's Hf at 2.28 Å; counted from a metastable form of the clean slab", "r²SCAN+rVV10": -2.3, "rev-vdW-DF2": -1.85, "RPBE-D3": -1.24, "HSE06-D3": -2.27, "ωB97M-V": -2.34}], "agreement": {"margin": 0.05, "all methods": {"on_each_member's_sign": {"agree": 4, "disagree": 2}, "on_each_pair's_order": {"agree": 12, "disagree": 2, "too_close_to_tell": 1}}, "rev-vdW-DF2 against r²SCAN+rVV10": {"on_each_member's_sign": {"agree": 6, "disagree": 0}, "on_each_pair's_order": {"agree": 13, "disagree": 1, "too_close_to_tell": 1}, "mean_difference": 0.282, "mean_absolute_difference_as_percent_of_the_mean_size": 19.4, "mean_absolute_difference_in_changes_between_members_as_percent_of_their_mean_size": 20.3}, "RPBE-D3 against r²SCAN+rVV10": {"on_each_member's_sign": {"agree": 4, "disagree": 2}, "on_each_pair's_order": {"agree": 12, "disagree": 2, "too_close_to_tell": 1}, "mean_difference": 0.74, "mean_absolute_difference_as_percent_of_the_mean_size": 51.0, "mean_absolute_difference_in_changes_between_members_as_percent_of_their_mean_size": 31.1}, "HSE06-D3 against r²SCAN+rVV10": {"on_each_member's_sign": {"agree": 6, "disagree": 0}, "on_each_pair's_order": {"agree": 14, "disagree": 0, "too_close_to_tell": 1}, "mean_difference": 0.075, "mean_absolute_difference_as_percent_of_the_mean_size": 5.2, "mean_absolute_difference_in_changes_between_members_as_percent_of_their_mean_size": 6.2}, "ωB97M-V against r²SCAN+rVV10": {"on_each_member's_sign": {"agree": 6, "disagree": 0}, "on_each_pair's_order": {"agree": 15, "disagree": 0}, "mean_difference": -0.0233, "mean_absolute_difference_as_percent_of_the_mean_size": 4.8, "mean_absolute_difference_in_changes_between_members_as_percent_of_their_mean_size": 10.3}}}]}